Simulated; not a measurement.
{"material": "I-42d CuAlS₂(110) on P2/c ScTaO₄(110)", "family": "junctions of semiconductors and insulators", "design": {"substrate": "ScTaO4", "film": "CuAlS2", "fit": 1}, "method": "One abrupt interface between two stoichiometric slabs in vacuum, at 0 K, with the film strained to the substrate. Each crystal was relaxed beforehand in r²SCAN+rVV10 in VASP. The learned potential PET-MAD ranked its faces and endings, and with D3 chose the arrangement, and but for a ferromagnet set the film's thinning and inner displacements and each slab's far face, which DFT holds as they are. r²SCAN+rVV10 in our DFT code (PAW, 480 eV, dipole correction) relaxed up to 6 Å on each side of the interface, and the same atoms of each slab alone, for up to three pairs of endings. The values are those of the pair with the highest work of separation less what its two cuts cost in the potential. Band edges are those of the unstrained bulk crystals in HSE06, plus any spin–orbit shift from r²SCAN in VASP, lined up by the atoms' potentials in each slab's middle, and followed to the interface along any field there.", "check_against_measurements": {"summary": "The valence offsets were compared with published measurements on 103 pairs, whatever face was measured, and the conduction offsets on 40, many of them derived from measured gaps. They were 0.91 and 0.93 eV off (root mean square). Half of the valence offsets were within 0.38 eV, but 19 missed by over 1 eV, and the worst by 3.9 eV. Sorted afterwards, those with a face that is said to be made neutral by a partly filled plane, or with a warning of a field, did no better than predicting no change, and those with a gap of over 6 eV were about 1.2 eV off. The work and the dipole are unchecked. About a fifth of the library was added after this comparison: most of its magnets, ordered alloys and semimetals, every crystal of over 24 atoms, and those with Pr, Nd or a noble gas.", "properties": {"valence offset": {"bar": "missed, with a mean error in a change of 0.92 eV, against a bar of 0.35 and 1.76 for predicting no change", "least_change_taken_as_resolved": "0.95 eV"}, "conduction offset": {"bar": "missed, with a mean error in a change of 0.70 eV, against a bar of 0.35 and 1.42 for predicting no change", "least_change_taken_as_resolved": "0.95 eV"}}}, "known_limit": "Our DFT code often warns that a k-mesh, which is shifted off Γ, lacks the crystal's symmetry. For 107 bulk crystals with that warning, the HSE06 gaps were within 0.1 eV of VASP's. Its effect on the slabs is untested.", "warnings": ["Nothing tests whether the two crystals would react, or whether this interface could be grown. Other faces, endings or oxygen contents can give very different values."], "caution": "Some of these results are doubtful; see the notes after them.", "substrate": {"formula": "ScTaO4", "space_group": "P2/c", "lattice_lengths_A": [4.803, 5.675, 5.108], "face": "(110)", "cells_in_the_ending": 1, "outer_planes_before_relaxing": "ScTaO₂, O₂ at 0.8 Å, O₂ at 2.0 Å, ScTaO₂ at 2.7 Å", "hse06_gap_eV": 5.79, "spin_orbit_coupling_included": true, "bare_ionisation_energy_eV": 8.08, "bare_electron_affinity_eV": 2.29}, "film": {"formula": "CuAlS2", "space_group": "I-42d", "lattice_lengths_A": [5.277, 5.277, 10.446], "face": "(110)", "cells_in_the_ending": 1, "outer_planes_before_relaxing": "CuAlS₂, CuAlS₂ at 1.9 Å", "hse06_gap_eV": 3.14, "spin_orbit_coupling_included": true, "bare_ionisation_energy_eV": 6.38, "bare_electron_affinity_eV": 3.24}, "fit": "2 cells of CuAlS₂(110) on 2 of ScTaO₄(110), with [1-10] along [1-10], in 76.0 Å² and 200 atoms; the film is strained by −0.1% and −2.5% in the plane and +1.4% along its normal", "values": {"valence_offset_eV": 2.75, "conduction_offset_eV": 0.1, "work_of_separation_J_per_m2": 1.27, "shortest_distance_across_A": 1.79, "interface_dipole_eV": 1.05, "alignment": "between types I and II, as the two conduction edges are nearly level"}, "standard_errors": {}, "definitions": {"valence_offset_eV": "The film's valence edge less the substrate's.", "conduction_offset_eV": "The film's conduction edge less the substrate's.", "work_of_separation_J_per_m2": "The energy to part the interface into two relaxed slabs, with the film still strained.", "shortest_distance_across_A": "The shortest distance between an atom of the substrate and one of the film.", "interface_dipole_eV": "How far joining raises the film's levels against the substrate's, from where a common vacuum level puts them."}, "search": ["the learned potential PET-MAD, with D3's dispersion, relaxed 32 placings, and has a work of separation of 1.23 J/m² for this one", "ScTaO₄ ends, before relaxing and in one cell of its face, in ScTaO₂, O₂ at 0.8 Å, O₂ at 2.0 Å, ScTaO₂ at 2.7 Å", "CuAlS₂ ends, before relaxing and in one cell of its face, in CuAlS₂, CuAlS₂ at 1.9 Å"], "other_endings": [], "bonding": "shortest distance across 1.79 Å (Al–O, the film's atom first); contacts within 1.17 times their covalent radii and 0.7 Å of both atoms' shortest: Al–O 2.6 per nm² at 1.79–1.81 Å, Cu–O 1.3 per nm² at 2.19 Å, S–Sc 2.6 per nm² at 2.67–2.83 Å, S–Ta 2.6 per nm² at 2.72–2.83 Å", "structure": {"cell_A": [[-0.122, 7.434, 0.0], [-10.217, 0.0, 0.0], [0.0, 0.0, 50.4]], "symbols": "O O Sc Ta O O O O Ta Sc O O O O Sc Ta O O O O Ta Sc O O O O Sc Ta O O O O Ta Sc O O O O Sc Ta O O O O Sc Ta O O O O Sc Ta O O O O Ta Sc O O O O Sc Ta O O O O Ta Sc O O O O Sc Ta O O O O Ta Sc O O O O Sc Ta O O O O Ta Sc O O O O Sc Ta O O O O Sc Ta O O O O Sc Ta O O O O Ta Sc O O S Cu Al S S Cu Al S S Cu Al S S Cu Al S S Cu Al S S Cu Al S S Cu Al S S Cu Al S S Cu Al S S Cu Al S S Cu Al S S Cu Al S S Cu Al S S Cu Al S S Cu Al S S Cu Al S S Cu Al S S Cu Al S S Cu Al S S Cu Al S", "substrate_atoms": 120, "positions_from_the_learned_potential_A": [[-3.29, 4.35, 6.69], [-3.74, 0.9, 6.62], [-3.51, 6.35, 7.26], [-3.76, 2.64, 7.37], [-5.49, 3.02, 7.78], [-1.76, 6.92, 7.88], [-2.88, 2.36, 9.0], [-4.5, 6.03, 9.01], [-1.08, 6.92, 9.6], [-1.08, 3.19, 9.65], [-0.23, 1.21, 9.85], [-1.99, 5.03, 9.89], [-2.73, 7.32, 10.66], [-4.44, 3.72, 10.7], [-3.61, 1.68, 10.92], [-3.64, 5.41, 10.92], [-0.16, 6.38, 11.45], [-1.89, 2.67, 11.57], [-2.89, 5.33, 12.64], [-4.57, 1.63, 12.74], [-1.09, 2.62, 13.28], [-1.16, 6.33, 13.28], [-0.33, 4.33, 13.49], [-2.02, 0.71, 13.52], [-2.73, 2.98, 14.34], [-4.53, 6.79, 14.38], [-3.71, 4.8, 14.58], [-3.65, 1.08, 14.58], [-0.17, 2.07, 15.12], [-1.98, 5.8, 15.22], [-2.89, 1.0, 16.31], [-4.69, 4.73, 16.41], [-1.22, 5.72, 16.95], [-1.16, 2.0, 16.95], [-0.33, 0.0, 17.15], [-2.14, 3.81, 17.18], [-2.85, 6.08, 18.01], [-4.53, 2.46, 18.04], [-3.71, 0.46, 18.25], [-3.77, 4.18, 18.25], [-0.29, 5.17, 18.78], [-1.98, 1.47, 18.88], [-2.95, 4.13, 19.96], [-4.7, 0.41, 20.08], [-1.23, 5.12, 20.61], [-1.22, 1.38, 20.6], [-0.45, 3.09, 20.84], [-2.24, 6.9, 20.86], [-2.85, 1.75, 21.63], [-4.65, 5.55, 21.72], [-3.77, 3.57, 21.8], [-3.89, 7.29, 21.9], [-0.34, 0.76, 22.55], [-2.06, 4.48, 22.63], [-3.19, 7.34, 23.6], [-4.65, 3.4, 23.58], [-1.25, 4.13, 24.27], [-1.33, 0.56, 24.28], [-1.79, 5.82, 25.18], [-1.87, 2.46, 24.81], [-8.39, 4.35, 6.69], [-8.85, 0.9, 6.62], [-8.62, 6.35, 7.26], [-8.87, 2.64, 7.37], [-0.38, 3.02, 7.78], [-6.87, 6.92, 7.88], [-7.98, 2.36, 9.0], [-9.61, 6.03, 9.01], [-6.19, 6.92, 9.6], [-6.19, 3.19, 9.65], [-5.34, 1.21, 9.85], [-7.1, 5.03, 9.89], [-7.84, 7.32, 10.66], [-9.55, 3.72, 10.7], [-8.72, 1.68, 10.92], [-8.75, 5.41, 10.92], [-5.27, 6.38, 11.45], [-7.0, 2.67, 11.57], [-7.99, 5.33, 12.64], [-9.68, 1.63, 12.74], [-6.2, 2.62, 13.28], [-6.26, 6.33, 13.28], [-5.44, 4.33, 13.49], [-7.13, 0.71, 13.52], [-7.83, 2.98, 14.34], [-9.64, 6.79, 14.38], [-8.82, 4.8, 14.58], [-8.76, 1.08, 14.58], [-5.28, 2.07, 15.12], [-7.09, 5.8, 15.22], [-7.99, 1.0, 16.31], [-9.8, 4.73, 16.41], [-6.32, 5.72, 16.95], [-6.26, 2.0, 16.95], [-5.44, 0.0, 17.15], [-7.25, 3.81, 17.18], [-7.96, 6.08, 18.01], [-9.64, 2.46, 18.04], [-8.82, 0.46, 18.25], [-8.88, 4.18, 18.25], [-5.4, 5.17, 18.78], [-7.09, 1.47, 18.88], [-8.1, 4.12, 19.98], [-9.81, 0.41, 20.1], [-6.36, 5.09, 20.61], [-6.34, 1.39, 20.6], [-5.54, 3.09, 20.78], [-7.36, 6.89, 20.86], [-7.98, 1.77, 21.63], [-9.75, 5.58, 21.71], [-8.91, 3.6, 21.88], [-8.98, 7.31, 21.93], [-5.46, 0.77, 22.49], [-7.14, 4.38, 22.61], [-8.2, 7.31, 23.6], [-9.8, 3.7, 23.69], [-6.18, 4.14, 24.21], [-6.32, 0.42, 24.27], [-6.14, 5.95, 24.66], [-7.07, 2.57, 25.03], [-1.87, 2.35, 43.78], [-6.08, 4.33, 42.85], [-6.11, 0.39, 42.85], [-7.02, 2.33, 43.4], [-9.49, 4.3, 41.53], [-2.83, 2.45, 41.72], [-8.24, 2.43, 41.54], [-9.41, 0.5, 41.44], [-6.98, 2.4, 39.65], [-5.63, 0.56, 39.65], [-5.69, 4.24, 39.63], [-1.83, 2.36, 39.62], [-9.48, 0.51, 37.76], [-8.21, 2.4, 37.74], [-3.11, 2.4, 37.74], [-9.54, 4.27, 37.71], [-1.85, 2.41, 35.88], [-5.69, 4.27, 35.85], [-5.63, 0.54, 35.85], [-6.96, 2.37, 35.83], [-9.54, 4.22, 33.98], [-3.1, 2.4, 33.96], [-8.22, 2.4, 33.96], [-9.48, 0.55, 33.93], [-6.95, 2.41, 32.1], [-5.63, 0.55, 32.06], [-5.69, 4.26, 32.06], [-1.85, 2.37, 32.04], [-9.48, 0.51, 30.19], [-8.19, 2.39, 30.16], [-3.11, 2.4, 30.17], [-9.51, 4.26, 30.19], [-1.79, 2.37, 28.36], [-5.67, 4.24, 28.3], [-5.6, 0.56, 28.23], [-6.99, 2.34, 28.23], [-9.61, 4.29, 26.48], [-8.71, 6.31, 26.92], [-8.27, 2.44, 26.34], [-9.6, 0.66, 26.15], [-7.04, 6.07, 43.78], [-0.91, 0.61, 42.85], [-1.06, 4.1, 42.85], [-1.97, 6.05, 43.4], [-4.32, 0.58, 41.53], [-8.0, 6.16, 41.72], [-3.2, 6.15, 41.54], [-4.36, 4.22, 41.44], [-1.93, 6.12, 39.65], [-0.58, 4.28, 39.65], [-0.52, 0.52, 39.63], [-7.0, 6.08, 39.62], [-4.43, 4.22, 37.76], [-3.16, 6.12, 37.74], [-8.28, 6.12, 37.74], [-4.37, 0.55, 37.71], [-7.02, 6.13, 35.88], [-0.52, 0.55, 35.85], [-0.59, 4.26, 35.85], [-1.91, 6.08, 35.83], [-4.37, 0.51, 33.98], [-8.27, 6.12, 33.96], [-3.17, 6.12, 33.96], [-4.43, 4.27, 33.93], [-1.91, 6.13, 32.1], [-0.58, 4.27, 32.06], [-0.52, 0.54, 32.06], [-7.02, 6.08, 32.04], [-4.43, 4.22, 30.21], [-3.19, 6.13, 30.2], [-8.27, 6.13, 30.17], [-4.39, 0.55, 30.14], [-6.99, 6.12, 28.32], [-0.41, 0.5, 28.17], [-0.62, 4.29, 28.36], [-1.93, 6.11, 28.31], [-4.33, 0.46, 26.34], [-3.21, 2.39, 26.62], [-3.14, 5.95, 26.37], [-4.48, 4.19, 26.4]], "relaxed_positions_A": [[-3.29, 4.35, 6.69], [-3.74, 0.9, 6.62], [-3.51, 6.35, 7.26], [-3.76, 2.64, 7.37], [-5.49, 3.02, 7.78], [-1.76, 6.92, 7.88], [-2.88, 2.36, 9.0], [-4.5, 6.03, 9.01], [-1.08, 6.92, 9.6], [-1.08, 3.19, 9.65], [-0.23, 1.21, 9.85], [-1.99, 5.03, 9.89], [-2.73, 7.32, 10.66], [-4.44, 3.72, 10.7], [-3.61, 1.68, 10.92], [-3.64, 5.41, 10.92], [-0.16, 6.38, 11.45], [-1.89, 2.67, 11.57], [-2.89, 5.33, 12.64], [-4.57, 1.63, 12.74], [-1.09, 2.62, 13.28], [-1.16, 6.33, 13.28], [-0.33, 4.33, 13.49], [-2.02, 0.71, 13.52], [-2.73, 2.98, 14.34], [-4.53, 6.79, 14.38], [-3.71, 4.8, 14.58], [-3.65, 1.08, 14.58], [-0.17, 2.07, 15.12], [-1.98, 5.8, 15.22], [-2.89, 1.0, 16.31], [-4.69, 4.73, 16.41], [-1.22, 5.72, 16.95], [-1.16, 2.0, 16.95], [-0.33, 0.0, 17.15], [-2.14, 3.81, 17.18], [-2.85, 6.08, 18.01], [-4.53, 2.46, 18.04], [-3.71, 0.46, 18.25], [-3.77, 4.18, 18.25], [-0.29, 5.17, 18.78], [-1.98, 1.47, 18.88], [-2.95, 4.12, 19.95], [-4.7, 0.4, 20.07], [-1.22, 5.1, 20.63], [-1.22, 1.37, 20.6], [-0.45, 3.07, 20.84], [-2.25, 6.88, 20.85], [-2.86, 1.74, 21.61], [-4.64, 5.54, 21.71], [-3.77, 3.57, 21.82], [-3.89, 7.28, 21.89], [-0.35, 0.74, 22.54], [-2.05, 4.47, 22.63], [-3.2, 7.33, 23.59], [-4.68, 3.37, 23.56], [-1.25, 4.11, 24.29], [-1.34, 0.53, 24.29], [-1.81, 5.82, 25.16], [-1.9, 2.44, 24.78], [-8.39, 4.35, 6.69], [-8.85, 0.9, 6.62], [-8.62, 6.35, 7.26], [-8.87, 2.64, 7.37], [-0.38, 3.02, 7.78], [-6.87, 6.92, 7.88], [-7.98, 2.36, 9.0], [-9.61, 6.03, 9.01], [-6.19, 6.92, 9.6], [-6.19, 3.19, 9.65], [-5.34, 1.21, 9.85], [-7.1, 5.03, 9.89], [-7.84, 7.32, 10.66], [-9.55, 3.72, 10.7], [-8.72, 1.68, 10.92], [-8.75, 5.41, 10.92], [-5.27, 6.38, 11.45], [-7.0, 2.67, 11.57], [-7.99, 5.33, 12.64], [-9.68, 1.63, 12.74], [-6.2, 2.62, 13.28], [-6.26, 6.33, 13.28], [-5.44, 4.33, 13.49], [-7.13, 0.71, 13.52], [-7.83, 2.98, 14.34], [-9.64, 6.79, 14.38], [-8.82, 4.8, 14.58], [-8.76, 1.08, 14.58], [-5.28, 2.07, 15.12], [-7.09, 5.8, 15.22], [-7.99, 1.0, 16.31], [-9.8, 4.73, 16.41], [-6.32, 5.72, 16.95], [-6.26, 2.0, 16.95], [-5.44, 0.0, 17.15], [-7.25, 3.81, 17.18], [-7.96, 6.08, 18.01], [-9.64, 2.46, 18.04], [-8.82, 0.46, 18.25], [-8.88, 4.18, 18.25], [-5.4, 5.17, 18.78], [-7.09, 1.47, 18.88], [-8.1, 4.12, 19.97], [-9.8, 0.4, 20.08], [-6.36, 5.08, 20.64], [-6.33, 1.37, 20.61], [-5.53, 3.07, 20.77], [-7.36, 6.88, 20.85], [-7.98, 1.76, 21.62], [-9.74, 5.57, 21.71], [-8.9, 3.59, 21.89], [-8.98, 7.3, 21.93], [-5.47, 0.75, 22.48], [-7.13, 4.36, 22.6], [-8.21, 7.3, 23.59], [-9.81, 3.67, 23.67], [-6.18, 4.13, 24.23], [-6.31, 0.41, 24.28], [-6.15, 5.95, 24.63], [-7.1, 2.57, 25.02], [-1.9, 2.32, 43.78], [-6.11, 4.3, 42.85], [-6.14, 0.36, 42.86], [-7.05, 2.31, 43.4], [-9.52, 4.28, 41.53], [-2.87, 2.42, 41.73], [-8.27, 2.4, 41.54], [-9.44, 0.48, 41.45], [-7.01, 2.38, 39.65], [-5.66, 0.54, 39.65], [-5.72, 4.21, 39.63], [-1.86, 2.33, 39.62], [-9.51, 0.48, 37.77], [-8.24, 2.38, 37.75], [-3.14, 2.38, 37.75], [-9.57, 4.24, 37.72], [-1.88, 2.38, 35.88], [-5.72, 4.24, 35.85], [-5.66, 0.52, 35.85], [-6.99, 2.34, 35.83], [-9.57, 4.2, 33.99], [-3.13, 2.38, 33.97], [-8.25, 2.38, 33.97], [-9.51, 0.52, 33.94], [-6.99, 2.38, 32.1], [-5.66, 0.52, 32.07], [-5.72, 4.24, 32.07], [-1.88, 2.34, 32.05], [-9.51, 0.48, 30.19], [-8.23, 2.37, 30.17], [-3.14, 2.37, 30.19], [-9.55, 4.24, 30.18], [-1.83, 2.35, 28.35], [-5.73, 4.22, 28.29], [-5.63, 0.54, 28.23], [-7.03, 2.33, 28.22], [-9.66, 4.27, 26.46], [-8.72, 6.3, 26.86], [-8.3, 2.43, 26.34], [-9.64, 0.65, 26.14], [-7.07, 6.04, 43.78], [-0.94, 0.59, 42.85], [-1.09, 4.08, 42.86], [-2.0, 6.03, 43.4], [-4.35, 0.56, 41.53], [-8.03, 6.14, 41.73], [-3.23, 6.12, 41.54], [-4.39, 4.19, 41.45], [-1.96, 6.1, 39.65], [-0.61, 4.25, 39.65], [-0.55, 0.49, 39.63], [-7.03, 6.05, 39.62], [-4.46, 4.2, 37.77], [-3.19, 6.1, 37.75], [-8.31, 6.1, 37.75], [-4.4, 0.52, 37.72], [-7.05, 6.1, 35.88], [-0.55, 0.52, 35.85], [-0.62, 4.24, 35.85], [-1.94, 6.06, 35.83], [-4.4, 0.48, 33.99], [-8.3, 6.1, 33.97], [-3.2, 6.1, 33.97], [-4.46, 4.24, 33.94], [-1.94, 6.1, 32.1], [-0.61, 4.24, 32.07], [-0.56, 0.52, 32.07], [-7.05, 6.06, 32.05], [-4.47, 4.2, 30.2], [-3.22, 6.11, 30.21], [-8.3, 6.11, 30.18], [-4.43, 0.53, 30.14], [-7.03, 6.11, 28.3], [-0.45, 0.48, 28.18], [-0.66, 4.27, 28.37], [-1.98, 6.09, 28.3], [-4.36, 0.45, 26.33], [-3.2, 2.39, 26.54], [-3.16, 5.94, 26.36], [-4.51, 4.18, 26.38]], "largest_force_eV_per_A": 0.048}, "notes_on_the_results": {"warnings": ["The interface has rearranged, moving an atom of O in ScTaO₄ by 1.5 Å. The work includes that, and another search could end elsewhere."]}, "run_times": ["structure search with the learned potential PET-MAD and D3 (200 atoms): 490 s on 16 vCPUs (AMD EPYC).", "r²SCAN+rVV10 potentials and edges of a bulk crystal in our DFT code, 2 runs (8 to 12 atoms): 5 to 6 s each on 16 vCPUs (AMD EPYC).", "HSE06 band edges of a bulk crystal in our DFT code, 2 runs (8 to 12 atoms): 11 to 15 s each on 16 vCPUs (AMD EPYC).", "r²SCAN+rVV10 relaxation of a slab in our DFT code, 3 runs (80 to 200 atoms): 41 to 2,636 s each on 16 vCPUs (AMD EPYC, Intel Xeon).", "r²SCAN+rVV10 single point of a slab in our DFT code, 3 runs (80 to 200 atoms): 32 to 267 s each on 16 vCPUs (AMD EPYC)."]}